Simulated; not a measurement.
{"formula": "LaMgRhIn3", "space_group": "Pmma", "property": "Bader charges", "method": {"name": "r²SCAN, with Bader's analysis of the density", "program": "our DFT code", "known_error": "In our tests on over 100 crystals, our DFT code's and VASP's mean charges of an element differed by 0.01 e in the median, and by about 0.3 e at most, in perchlorates, where our DFT code's match a calculation with all the electrons."}, "notes": ["Sites are numbered by element in the order of the structure's list, and are given only where an element's atoms differ by 0.05 e or more.", "A Bader charge is not an oxidation state: in a salt it's usually smaller, and in an alloy it also counts how the atoms share the space.", "Our own script averages the atoms' charges, and gives any maximum of the density on a bond between two like atoms of a non-metal or metalloid to those atoms.", "Electrons between the atoms, as in an electride, count as an atom's unless the density has a maximum there."], "structure": {"cell": {"a": 8.363, "b": 4.401, "c": 7.446}, "sites": [["La", "2e", 0.25, 0, 0.3962], ["Mg", "2a", 0, 0, 0], ["Rh", "2e", 0.25, 0, 0.7934], ["In", "2f", 0.25, 0.5, 0.0518], ["In", "4j", 0.0583, 0.5, 0.6974]], "relaxed_in": "r²SCAN", "starting_structure": "a guess, made by putting other elements into another crystal's structure, and relaxing or resizing it with learned potentials"}, "values": {"mean_charges_e": {"La": 1.38, "Mg": 1.52, "Rh": -1.62, "In": -0.43}, "charges_of_unlike_sites_e": {"In1": -0.58, "In2": -0.35}, "mean_basin_volumes_Å3": {"La": 24.5, "Mg": 6.6, "Rh": 25.7, "In": 26.7}}, "ground_state": {"method": "r²SCAN", "program": "our DFT code", "energy_above_hull_meV_per_atom": 0, "magnetic_order": "none"}, "run_times": {"this_property": ["Our DFT code, r²SCAN single point with Bader charges (12 atoms, 320 k-points): 19 s on 16 vCPUs (AMD EPYC)."]}}